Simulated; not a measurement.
{"material": "amorphous Si₉₁Al₉ oxide", "family": "silicate, aluminate and oxynitride glasses", "design": {"Al": 9, "Mg": 0, "Sr": 0, "La": 0, "Y": 0, "Sc": 0, "Ta": 0, "Ti": 0, "nitrogen": 0}, "nominal_atomic_percent": {"Si": 30.8, "Al": 3.05, "O": 66.16}, "method": "One small cell of this glass, which a learned potential quenched from the melt. r²SCAN in the DFT code relaxed the atoms without spin, in a cell whose volume the potential had set, and HSE06 was run on the result. A gap lies between a cell's highest filled and lowest empty levels at Γ, so tail and defect states count. The formation energy is from the elements' crystals and O₂ and N₂ molecules, with no correction. The quench is many orders of magnitude faster than any real melt's, and the glass has no hydrogen or pores, so a deposited film may be denser or lighter. This composition may crystallise or unmix when it is really melted.", "check_against_measurements": "None of these values has been checked against measurements.", "atoms_in_the_cell": {"Al": 2, "O": 53, "Si": 25}, "shows_crystalline_order": false, "formation_energy_ev_per_atom": -2.952, "r2scan_gap_ev": 5.843, "hse06_gap_ev": 6.951, "relaxation": {"converged": true, "steps": 6, "energy_change_ev": -0.061, "largest_force_left_ev_per_angstrom": 0.06}, "structure_from_the_learned_potential": {"cubic_cell_side_angstrom": 10.661, "positions_angstrom": {"Al": [[5.59, 8.533, 6.715], [2.883, 9.687, 5.572]], "O": [[4.503, 10.056, 6.314], [8.897, 9.288, 9.246], [9.523, 8.54, 2.834], [5.791, 0.983, 2.827], [1.713, 0.209, 10.412], [3.655, 2.376, 2.28], [10.516, 6.112, 2.55], [5.529, 1.182, 8.122], [8.098, 1.833, 3.486], [1.856, 0.665, 5.581], [6.364, 1.094, 5.456], [8.804, 8.272, 5.356], [0.227, 2.201, 9.535], [1.639, 3.277, 6.333], [1.67, 4.162, 2.44], [6.84, 9.302, 7.599], [3.217, 8.851, 9.802], [3.764, 10.539, 1.684], [10.501, 7.903, 7.614], [8.121, 5.963, 6.254], [10.586, 2.153, 4.477], [2.162, 6.956, 8.35], [1.286, 4.426, 8.667], [8.026, 6.523, 3.616], [1.442, 0.461, 2.981], [6.707, 10.394, 9.977], [0.567, 8.552, 10.037], [7.256, 3.874, 7.513], [2.307, 3.152, 0.088], [6.976, 7.699, 9.749], [0.279, 10.48, 8.229], [4.578, 7.674, 7.778], [8.604, 6.859, 1.006], [1.9, 8.898, 1.547], [10.254, 10.277, 4.68], [2.299, 1.408, 8.092], [9.865, 4.12, 7.203], [5.44, 4.3, 9.548], [3.977, 6.405, 10.051], [3.119, 9.373, 3.929], [7.917, 5.139, 9.726], [0.064, 4.475, 0.385], [5.129, 1.547, 0.215], [7.648, 10.057, 3.878], [1.985, 8.401, 6.192], [8.494, 3.701, 5.098], [1.008, 5.844, 6.376], [6.231, 7.61, 5.395], [6.173, 5.949, 0.812], [3.991, 1.961, 6.185], [9.671, 3.7, 2.651], [7.241, 2.423, 9.667], [4.036, 4.671, 1.268]], "Si": [[7.468, 6.439, 10.628], [2.898, 3.58, 1.54], [6.932, 0.834, 3.934], [5.194, 0.923, 6.564], [6.14, 1.208, 9.646], [7.317, 9.155, 9.109], [0.166, 4.625, 2.006], [1.884, 9.258, 10.634], [3.541, 7.483, 8.959], [0.934, 3.601, 9.997], [8.43, 4.419, 6.532], [9.151, 6.994, 2.511], [2.441, 1.923, 6.586], [9.218, 2.872, 3.94], [6.984, 3.937, 9.115], [10.372, 9.032, 8.748], [1.109, 0.912, 9.095], [4.89, 5.3, 0.074], [1.257, 7.298, 7.074], [4.641, 1.211, 1.721], [9.06, 9.325, 4.177], [0.667, 0.748, 4.353], [7.72, 7.071, 5.149], [2.558, 9.965, 2.572], [0.784, 4.428, 7.13]]}}, "structure_relaxed_by_dft": {"cubic_cell_side_angstrom": 10.661, "positions_angstrom": {"Al": [[5.603, 8.492, 6.722], [2.889, 9.671, 5.568]], "O": [[4.512, 10.029, 6.308], [8.905, 9.331, 9.232], [9.525, 8.555, 2.836], [5.796, 1.008, 2.805], [1.728, 0.207, 10.411], [3.631, 2.355, 2.254], [10.531, 6.137, 2.512], [5.538, 1.164, 8.107], [8.127, 1.803, 3.479], [1.843, 0.669, 5.586], [6.354, 1.09, 5.44], [8.798, 8.275, 5.359], [0.239, 2.2, 9.53], [1.646, 3.293, 6.342], [1.663, 4.161, 2.433], [6.855, 9.294, 7.573], [3.219, 8.82, 9.833], [3.775, 10.522, 1.674], [10.486, 7.91, 7.611], [8.145, 5.967, 6.255], [10.595, 2.174, 4.462], [2.142, 6.968, 8.353], [1.27, 4.443, 8.672], [8.062, 6.522, 3.621], [1.452, 0.46, 2.991], [6.711, 10.381, 9.964], [0.568, 8.559, 10.039], [7.26, 3.891, 7.536], [2.31, 3.196, 0.083], [7.006, 7.682, 9.694], [0.305, 10.476, 8.236], [4.59, 7.672, 7.815], [8.597, 6.896, 1.001], [1.878, 8.909, 1.562], [10.223, 10.302, 4.677], [2.311, 1.408, 8.095], [9.868, 4.103, 7.187], [5.463, 4.3, 9.59], [3.931, 6.355, 10.05], [3.138, 9.374, 3.926], [7.925, 5.129, 9.763], [0.038, 4.446, 0.393], [5.128, 1.536, 0.196], [7.616, 10.035, 3.886], [1.959, 8.418, 6.19], [8.454, 3.675, 5.111], [0.986, 5.856, 6.376], [6.23, 7.58, 5.392], [6.16, 5.999, 0.808], [3.992, 1.944, 6.171], [9.655, 3.742, 2.678], [7.247, 2.408, 9.653], [4.068, 4.666, 1.308]], "Si": [[7.463, 6.448, 10.631], [2.901, 3.596, 1.54], [6.928, 0.828, 3.922], [5.192, 0.9, 6.555], [6.152, 1.195, 9.637], [7.328, 9.153, 9.086], [0.162, 4.635, 2.008], [1.89, 9.256, 10.644], [3.534, 7.467, 8.974], [0.928, 3.602, 10.0], [8.422, 4.42, 6.538], [9.158, 7.01, 2.504], [2.44, 1.93, 6.588], [9.209, 2.877, 3.948], [6.993, 3.937, 9.141], [10.376, 9.037, 8.752], [1.12, 0.911, 9.099], [4.89, 5.308, 0.093], [1.24, 7.31, 7.076], [4.636, 1.207, 1.702], [9.042, 9.326, 4.177], [0.657, 0.753, 4.353], [7.727, 7.065, 5.146], [2.564, 9.96, 2.575], [0.78, 4.444, 7.134]]}}, "run_times": ["a learned potential's quench at 7 K/ps in LAMMPS, 4 melts to a run, 4 runs (399 atoms): 4,664 to 4,753 s each on 4 vCPUs (AMD EPYC).", "a learned potential's quench of 6 small cells in LAMMPS (80 atoms): 244 s on 4 vCPUs (AMD EPYC).", "r²SCAN relaxation, 6 runs (80 to 82 atoms): 20 to 65 s each on 16 vCPUs (AMD EPYC, Intel Xeon).", "r²SCAN single point, 6 runs (80 to 82 atoms): 7 to 20 s each on 16 vCPUs (AMD EPYC, Intel Xeon).", "HSE06 single point, 6 runs (80 to 82 atoms): 13 to 41 s each on 16 vCPUs (AMD EPYC, Intel Xeon)."]}